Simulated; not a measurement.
{"property": "nucleation of a metal on a surface: a small cluster", "metal": "Pt", "atoms": 3, "substrate": "4H-SiC(0001), with one H on each top Si atom", "series": ["Pt clusters on 4H-SiC(0001), with one H on each top Si atom, by the number of atoms", "Clusters of 3 atoms on 4H-SiC(0001), with one H on each top Si atom, by the metal", "Clusters of 3 Pt atoms, by the substrate"], "slab": "The slab was cut from the bulk crystal, with 4 bilayers and an H-capped back. The lowest bilayer and its H are held. Its cell has 120 atoms. It ends on a hexagonally stacked bilayer, which is one of this polytype's two sorts of terrace.", "method": "Plane-wave PAW DFT, with a dipole correction, a 2×2 k-mesh and 0.03 eV of Gaussian smearing, from which the energies are extrapolated to none. r²SCAN+rVV10 (cutoff 570 eV) chose the structures. PBEsol (510 eV) and rev-vdW-DF2 (510 eV) relaxed those again wherever they give a value, with no wider search. All are on r²SCAN+rVV10's lattice. In the DFT code each final energy had a search for lower electronic states with collinear spins, which doesn't try every magnetic order. There is no spin–orbit, zero-point or thermal term, and no vibrations were calculated. The free atom is in each method's lowest state, which needn't be the real atom's.", "search": "The learned potentials PET-MAD-S v1.6.0 and PET-OMat-S v1.0.0 (with D3) and a third one relaxed 530 random, grown and altered starts, and any that split or came within 4.3 Å of its periodic image was dropped. r²SCAN+rVV10 at 450 eV on a 1×1 k-mesh shifted off Γ began to relax 9 of their low structures, and went on with 2, of which 1 had the full settings. A potential also chose some of the relaxations' steps, but every structure here ends on DFT's own forces (at most 0.06 eV/Å, or 0.08 in the other relaxed methods).", "definitions": "On the learned potentials most of this metal's clusters break bonds of this surface, so flat and heaped ones aren't compared. The energies are of the lowest structure that was met by relaxing clusters onto the surface, and include any reaction, so the binding against free atoms is only a lower bound. A positive binding is a gain.", "known_errors": "This method missed our own marks against measurements. In r²SCAN+rVV10, dimers' binding on metals had a median error of 47% (0.09 eV; always guessing the measured median gives 34%), too strong in 6 of 14, with the right sign in 10 of 11 changes over 0.1 eV. Lone atoms' binding, nearly all on metals, had a median error of 26% (0.53 eV; always guessing the measured median gives 15%), too strong in 21 of 26, with the right sign in 48 of 62 changes over 0.1 eV. Whether the flat cluster of six is the lower gave the observed wetting in 50 of 59 pairs, and wrongly said 'wets' in 9 and 'does not wet' in 0, while guessing that metals alone are wetted gets 50. No nitride, silica or passivated face was among these. A search of twice the effort from another seed, on 5 random pairs of this sort, ended over 0.1 eV lower for 3 of 10 structures and as much higher for 1 (by at most 0.6 eV, or 4% of that one's binding against free atoms).", "doubts": ["Some of these results are doubtful; see the notes after them."], "energies_eV": {"binding per atom, against lone adatoms": {"r²SCAN+rVV10": 0.84, "PBEsol": 0.71, "rev-vdW-DF2": 0.77}, "energy per atom over the bulk metal": {"r²SCAN+rVV10": 1.0, "PBEsol": 0.94, "rev-vdW-DF2": 0.93}, "binding per atom, against free atoms": {"r²SCAN+rVV10": 5.11, "PBEsol": 5.48, "rev-vdW-DF2": 4.97}}, "agreement_on_the_sign": {"binding per atom, against lone adatoms": "all 3 methods agree"}, "structures_in_r²SCAN+rVV10": {"surface_cell_ang": [[10.65, 0.0], [-5.33, 9.22]], "lowest": {"shape": "planar", "distances_between_neighbours_ang": [2.62, 2.62, 2.62], "each_atom's_nearest_in_the_slab_ang": ["H 1.56, Si 2.26", "H 1.56, Si 2.26", "H 1.56, Si 2.26"], "heights_over_the_clean_slab's_highest_atom_but_H_ang": [2.21, 2.21, 2.21], "slab_bonds_parted": {"H–Si": 3}, "largest_move_of_a_slab_atom_but_H_ang": 0.06, "bader_charge_e": -1.85, "atoms'_Hirshfeld_moments_muB": [0.0, 0.0, 0.0], "moment_of_the_cell_muB": 0.0, "highest_filled_and_lowest_empty_level_on_the_mesh_from_the_vacuum_eV": [-5.88, -3.31], "binding_within_the_cluster_lifted_off_and_frozen_eV": 6.94, "binding_of_that_frozen_cluster_to_the_slab_eV": 8.4, "distance_to_its_periodic_image_ang": 8.2, "atoms_from_its_middle_ang": ["Pt 1.06 1.08 0.00", "Pt -1.46 0.38 0.00", "Pt 0.40 -1.46 0.00"], "nearest_slab_atoms_ang": ["H -2.84 -0.32 0.18", "H 1.14 2.62 0.18", "H 1.70 -2.30 0.18", "Si 0.89 1.51 -2.21", "Si 0.87 -1.53 -2.21", "Si -1.76 0.01 -2.21", "H -1.77 -3.12 -0.71", "H -1.82 3.09 -0.71", "H 3.59 0.03 -0.71", "C 0.00 0.00 -2.88", "C 0.00 -3.08 -2.83", "C 2.67 1.54 -2.83", "C -2.67 1.54 -2.83", "H -4.46 1.57 -0.73", "H 0.87 -4.65 -0.73", "H 3.59 3.08 -0.73"]}}, "lone_adatom": {"binding_against_the_free_atom_eV": {"r²SCAN+rVV10": 4.27, "PBEsol": 4.76, "rev-vdW-DF2": 4.2}, "in_r²SCAN+rVV10": {"each_atom's_nearest_in_the_slab_ang": ["H 1.55, Si 2.24"], "heights_over_the_clean_slab's_highest_atom_but_H_ang": [2.03], "slab_bonds_parted": {"H–Si": 1}, "largest_move_of_a_slab_atom_but_H_ang": 0.1, "bader_charge_e": -0.65, "atoms'_Hirshfeld_moments_muB": [0.0], "moment_of_the_cell_muB": 0.0, "highest_filled_and_lowest_empty_level_on_the_mesh_from_the_vacuum_eV": [-5.83, -3.33]}}, "free_atom's_unpaired_electrons": {"r²SCAN+rVV10": 2.0, "PBEsol": 2.0, "rev-vdW-DF2": 2.0, "HSE06+D3(BJ)": 2.0}, "bulk_metal_cohesive_energy_eV": {"r²SCAN+rVV10": 6.11, "PBEsol": 6.41, "rev-vdW-DF2": 5.9}, "clean_slab_in_r²SCAN+rVV10": {"band_edges_from_the_vacuum_on_a_3x3_mesh_through_Gamma_eV": [-6.13, -3.29]}, "other_runs": "Those of the lone adatom, the clean slab and the other references are in this pair's record of two atoms, and each smaller cluster's in its own.", "notes_on_the_results": {"doubts": ["On the learned potentials, bonds of the slab parted under 100% of the clusters of four that were let down on it. Such structures are many, so a lower one may well have been missed, for the lone adatom too.", "The program questioned the state or energy of the free atom in PBEsol (fractionally_occupied_shell) and the free atom in rev-vdW-DF2 (fractionally_occupied_shell)."]}, "run_times": ["relaxations with a learned potential, and not DFT, 2 runs (123 atoms): 9 to 20 s each on one shared H100.", "search for a cluster's structures on the learned potential PET-MAD-S v1.6.0 (123 atoms): 2,399 s on 8 vCPUs (AMD EPYC).", "search for a cluster's structures on the learned potential PET-OMat-S v1.0.0 (123 atoms): 1,565 s on 8 vCPUs (AMD EPYC).", "r²SCAN+rVV10 points of a first look at a cluster, in the DFT code, 5 runs (123 atoms): 65 to 150 s each on 8 vCPUs (AMD EPYC, Intel Xeon).", "r²SCAN+rVV10 points of a first look at a cluster (first steps chosen on PET-MAD-S v1.6.0, corrected to them), in the DFT code, 3 runs (123 atoms): 169 to 283 s each on 8 vCPUs (AMD EPYC 9755, Intel Xeon).", "r²SCAN+rVV10 points of a first look at a cluster (first steps chosen on PET-OMat-S v1.0.0, corrected to them), in the DFT code (123 atoms): 94 s on 8 vCPUs (AMD EPYC 9755).", "r²SCAN+rVV10 points that relax a cluster (first steps chosen on PET-MAD-S v1.6.0, corrected to them), in the DFT code, 2 runs (123 atoms): 29 to 36 s each on 8 vCPUs (AMD EPYC 9755).", "r²SCAN+rVV10 points that relax a cluster, with the search for lower states (first steps chosen on PET-MAD-S v1.6.0, corrected to them), in the DFT code (123 atoms): 305 s on 16 vCPUs (AMD EPYC 9755).", "PBEsol points that relax a cluster, with the search for lower states (first steps chosen on PET-MAD-S v1.6.0, corrected to them), in the DFT code (123 atoms): 183 s on 16 vCPUs (Intel Xeon).", "rev-vdW-DF2 points that relax a cluster, with the search for lower states (first steps chosen on PET-MAD-S v1.6.0, corrected to them), in the DFT code (123 atoms): 207 s on 16 vCPUs (Intel Xeon Platinum 8375C).", "r²SCAN+rVV10 single points of a cluster lifted off its slab, with the search for lower states, in the DFT code (3 atoms): 262 s on 8 vCPUs (AMD EPYC 9755)."]}